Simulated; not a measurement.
{"material": "P6₃/mmc GaS(0001) on F-43m InSb(111)A", "family": "junctions of semiconductors and insulators", "design": {"substrate": "InSb", "film": "GaS", "fit": 1}, "method": "One abrupt interface between two stoichiometric slabs in vacuum, at 0 K, with the film strained to the substrate. Indices are on the axes of each space group's standard setting. Each crystal was relaxed beforehand in r²SCAN+rVV10 in VASP. The learned potential PET-MAD ranked its faces and endings, and with D3 chose the arrangement, and but for magnetic metals and some other magnets set the film's thinning and inner displacements and each slab's far face, which DFT holds as they are. r²SCAN+rVV10 in our DFT code (PAW, 480 eV, dipole correction) relaxed up to 6 Å on each side of the interface, and the same atoms of each slab alone, for up to three pairs of endings. The values are those of the pair with the highest work of separation less the cost of its two cuts, which is the potential's less what the bare slabs gain in DFT. Band edges are those of the unstrained bulk crystals in HSE06, plus any spin–orbit shift, lined up by the atoms' potentials in each slab's middle, and followed to the interface along any field there. The spin–orbit shifts of InSb are HSE06's own, on that build. They're how far the whole zone's edges move, against the mean potential, when the coupling is turned on. The spin–orbit shifts of GaS are from r²SCAN in VASP. A bare slab's levels follow its field only until a band edge reaches the Fermi level, but the dipole follows it all the way, as the joined cell's levels do.", "check_against_measurements": {"summary": "The valence offsets were compared with published measurements on 103 pairs, whatever face was measured, and the conduction offsets on 40, many of them derived from measured gaps. They were 0.91 and 0.93 eV off (root mean square). Half of the valence offsets were within 0.38 eV, but 19 missed by over 1 eV, and the worst by 3.9 eV. Sorted afterwards, those with a face that is said to be made neutral by a partly filled plane, or with a warning of a field, did no better than predicting no change, and those with a gap of over 6 eV were about 1.2 eV off. The work and the dipole are unchecked. About a fifth of the library was added after this comparison: most of its magnets, ordered alloys and semimetals, every crystal of over 24 atoms, and those with Pr, Nd or a noble gas.", "properties": {"valence offset": {"bar": "missed, with a mean error in a change of 0.92 eV, against a bar of 0.35 and 1.76 for predicting no change", "least_change_taken_as_resolved": "0.95 eV"}, "conduction offset": {"bar": "missed, with a mean error in a change of 0.70 eV, against a bar of 0.35 and 1.42 for predicting no change", "least_change_taken_as_resolved": "0.95 eV"}}}, "known_limit": "Our DFT code often warns that a k-mesh, which is shifted off Γ, lacks the crystal's symmetry. For 107 bulk crystals with that warning, the HSE06 gaps were within 0.1 eV of VASP's. Its effect on the slabs is untested.", "warnings": ["Nothing tests how far the two crystals would react in time, or whether this interface could be grown. Other faces, endings or oxygen contents can give very different values."], "caution": "Some of these results are doubtful; see the notes after them.", "substrate": {"formula": "InSb", "space_group": "F-43m", "lattice_lengths_A": [6.528, 6.528, 6.528], "face": "(111)A", "cells_in_the_ending": 4, "outer_planes_before_relaxing": "In₃, Sb₄ at 0.9 Å", "on_the_relaxed_bare_face": "each element's outermost atom lies at a depth of 0.0 Å for In and 0.0 Å for Sb", "hse06_gap_eV": 0.06, "r2scan_rvv10_gap_without_spin_orbit_coupling_eV": 0.09, "spin_orbit_coupling_included": true, "bare_ionisation_energy_eV": null, "bare_electron_affinity_eV": null}, "film": {"formula": "GaS", "space_group": "P6_3/mmc", "lattice_lengths_A": [3.578, 3.578, 15.471], "face": "(0001)", "cells_in_the_ending": 1, "outer_planes_before_relaxing": "S, Ga at 1.1 Å", "on_the_relaxed_bare_face": "each element's outermost atom lies at a depth of 0.0 Å for S and 1.1 Å for Ga", "note": "The lattice lengths are the unstrained crystal's, and the bare levels the strained film's.", "hse06_gap_eV": 2.28, "r2scan_rvv10_gap_without_spin_orbit_coupling_eV": 1.82, "spin_orbit_coupling_included": true, "bare_ionisation_energy_eV": 6.02, "bare_electron_affinity_eV": 3.74}, "fit": "7 cells of GaS(0001) on 4 of InSb(111)A, with [1-540] along [10-1], in 73.8 Å² and 132 atoms; the film is strained by −2.5% and −2.5% in the plane and +1.7% along its normal", "values": {"valence_offset_eV": null, "conduction_offset_eV": null, "work_of_separation_J_per_m2": 0.25, "shortest_distance_across_A": 3.43, "interface_dipole_eV": -0.18, "alignment": null}, "standard_errors": {}, "definitions": {"valence_offset_eV": "The film's valence edge less the substrate's.", "conduction_offset_eV": "The film's conduction edge less the substrate's.", "work_of_separation_J_per_m2": "The energy to part the interface into two relaxed slabs, with the film still strained.", "shortest_distance_across_A": "The shortest distance between an atom of the substrate and one of the film.", "interface_dipole_eV": "How far joining raises the film's levels against the substrate's, from where a common vacuum level puts them."}, "search": ["the learned potential PET-MAD, with D3's dispersion, relaxed 32 placings of 2 pairs of endings, and has a work of separation of 0.30 J/m² for this one", "InSb(111)A is made neutral by a partly filled outer plane, and ends, before relaxing and in 4 cells of its face, in In₃, Sb₄ at 0.9 Å", "GaS ends, before relaxing and in one cell of its face, in S, Ga at 1.1 Å"], "other_endings": null, "bonding": "shortest distance across 3.43 Å (S–In, the film's atom first); contacts within 1.17 times their covalent radii and 0.7 Å of both atoms' shortest: none", "structure": {"cell_A": [[9.231, 0.0, 0.0], [-4.616, 7.995, 0.0], [0.0, 0.0, 60.48]], "symbols": "In Sb Sb Sb Sb In In In In Sb Sb Sb Sb In In In In Sb Sb Sb Sb In In In In Sb Sb Sb Sb In In In In Sb Sb Sb Sb In In In In Sb Sb Sb Sb In In In S Ga Ga S S Ga Ga S S Ga Ga S S Ga Ga S S Ga Ga S S Ga Ga S S Ga Ga S S Ga Ga S S Ga Ga S S Ga Ga S S Ga Ga S S Ga Ga S S Ga Ga S S Ga Ga S S Ga Ga S S Ga Ga S S Ga Ga S S Ga Ga S S Ga Ga S S Ga Ga S S Ga Ga S", "substrate_atoms": 48, "positions_from_the_learned_potential_A": [[9.19, 0.01, 7.53], [4.62, 7.98, 10.46], [-2.29, 3.99, 10.06], [0.0, 7.96, 10.06], [2.29, 4.0, 10.07], [2.42, 1.38, 11.12], [-0.0, 5.32, 11.11], [6.81, 1.38, 11.12], [4.62, 5.19, 11.12], [2.31, 1.33, 13.98], [0.0, 5.33, 13.98], [6.92, 1.33, 13.98], [4.62, 5.33, 13.98], [4.62, 2.66, 14.92], [2.31, 6.66, 14.92], [0.0, 2.66, 14.92], [-2.31, 6.66, 14.92], [4.62, 2.66, 17.74], [2.31, 6.66, 17.74], [0.0, 2.66, 17.74], [-2.31, 6.66, 17.74], [-2.31, 4.0, 18.69], [-4.62, 7.99, 18.69], [2.31, 4.0, 18.69], [0.0, 7.99, 18.69], [-2.31, 4.0, 21.51], [-4.62, 7.99, 21.51], [2.31, 4.0, 21.51], [0.0, 7.99, 21.51], [-0.0, 5.33, 22.45], [2.31, 1.33, 22.45], [4.62, 5.33, 22.45], [6.92, 1.33, 22.45], [0.0, 5.36, 25.28], [2.3, 1.35, 25.25], [4.6, 5.37, 25.26], [6.93, 1.37, 25.25], [2.31, 6.72, 26.27], [4.61, 2.7, 26.17], [-2.32, 6.69, 26.25], [-0.0, 2.69, 26.26], [2.6, 6.95, 29.09], [4.62, 2.73, 29.01], [-2.68, 6.9, 29.06], [0.02, 2.35, 29.09], [-2.11, 4.16, 29.26], [-0.06, 7.85, 29.32], [2.14, 4.19, 29.21], [-0.6, 7.69, 52.95], [3.36, 1.59, 51.84], [3.36, 1.59, 49.39], [-0.6, 7.68, 48.28], [3.35, 1.59, 45.08], [-0.6, 7.68, 43.97], [-0.6, 7.68, 41.53], [3.36, 1.59, 40.41], [-0.6, 7.68, 37.21], [3.36, 1.59, 36.11], [3.36, 1.59, 33.67], [-0.58, 7.69, 32.52], [1.38, 1.97, 52.95], [0.72, 3.88, 51.84], [0.72, 3.88, 49.39], [1.38, 1.97, 48.28], [0.72, 3.88, 45.08], [1.38, 1.97, 43.97], [1.38, 1.97, 41.53], [0.72, 3.88, 40.41], [1.38, 1.97, 37.21], [0.72, 3.87, 36.11], [0.72, 3.85, 33.66], [1.39, 1.96, 32.53], [5.33, 6.54, 52.95], [0.06, 0.45, 51.84], [0.06, 0.45, 49.39], [5.33, 6.54, 48.28], [0.06, 0.45, 45.08], [5.33, 6.54, 43.97], [5.33, 6.54, 41.53], [0.06, 0.45, 40.41], [5.33, 6.54, 37.21], [0.06, 0.45, 36.1], [0.06, 0.45, 33.66], [5.32, 6.54, 32.53], [-1.26, 4.26, 52.95], [-1.92, 6.16, 51.84], [-1.92, 6.16, 49.39], [-1.26, 4.26, 48.28], [-1.92, 6.16, 45.08], [-1.26, 4.26, 43.97], [-1.26, 4.26, 41.53], [-1.92, 6.16, 40.41], [-1.26, 4.26, 37.21], [-1.92, 6.16, 36.1], [-1.94, 6.16, 33.65], [-1.27, 4.25, 32.52], [7.31, 0.83, 52.95], [6.65, 2.74, 51.84], [6.65, 2.73, 49.39], [7.31, 0.83, 48.28], [6.65, 2.73, 45.08], [7.31, 0.83, 43.97], [7.31, 0.83, 41.53], [6.65, 2.73, 40.41], [7.31, 0.83, 37.21], [6.66, 2.73, 36.11], [6.66, 2.72, 33.68], [7.32, 0.84, 32.52], [2.04, 5.4, 52.95], [1.38, 7.3, 51.84], [1.38, 7.3, 49.39], [2.04, 5.4, 48.28], [1.38, 7.3, 45.08], [2.04, 5.4, 43.97], [2.04, 5.4, 41.53], [1.38, 7.3, 40.41], [2.04, 5.4, 37.21], [1.38, 7.3, 36.1], [1.4, 7.3, 33.65], [2.04, 5.37, 32.54], [4.68, 3.12, 52.95], [4.02, 5.02, 51.84], [4.02, 5.02, 49.39], [4.67, 3.12, 48.28], [4.01, 5.02, 45.08], [4.67, 3.11, 43.97], [4.68, 3.11, 41.53], [4.02, 5.02, 40.41], [4.67, 3.11, 37.21], [4.02, 5.02, 36.11], [4.02, 5.03, 33.68], [4.68, 3.12, 32.58]], "relaxed_positions_A": [[9.19, 0.01, 7.53], [4.62, 7.98, 10.46], [-2.29, 3.99, 10.06], [0.0, 7.96, 10.06], [2.29, 4.0, 10.07], [2.42, 1.38, 11.12], [-0.0, 5.32, 11.11], [6.81, 1.38, 11.12], [4.62, 5.19, 11.12], [2.31, 1.33, 13.98], [0.0, 5.33, 13.98], [6.92, 1.33, 13.98], [4.62, 5.33, 13.98], [4.62, 2.66, 14.92], [2.31, 6.66, 14.92], [0.0, 2.66, 14.92], [-2.31, 6.66, 14.92], [4.62, 2.66, 17.74], [2.31, 6.66, 17.74], [0.0, 2.66, 17.74], [-2.31, 6.66, 17.74], [-2.31, 4.0, 18.69], [-4.62, 7.99, 18.69], [2.31, 4.0, 18.69], [0.0, 7.99, 18.69], [-2.31, 4.0, 21.51], [-4.62, 7.99, 21.51], [2.31, 4.0, 21.51], [0.0, 7.99, 21.51], [0.0, 5.33, 22.45], [2.31, 1.33, 22.45], [4.62, 5.33, 22.45], [6.92, 1.33, 22.45], [-0.01, 5.36, 25.3], [2.29, 1.36, 25.26], [4.6, 5.36, 25.27], [6.93, 1.36, 25.26], [2.31, 6.71, 26.26], [4.61, 2.68, 26.18], [-2.34, 6.7, 26.25], [-0.0, 2.69, 26.26], [2.63, 6.89, 29.1], [4.64, 2.69, 29.04], [-2.72, 6.94, 29.09], [0.01, 2.35, 29.11], [-2.12, 4.19, 29.18], [-0.04, 7.79, 29.2], [2.15, 4.14, 29.16], [-0.6, 7.68, 53.0], [3.36, 1.59, 51.89], [3.36, 1.58, 49.44], [-0.6, 7.68, 48.33], [3.35, 1.58, 45.13], [-0.6, 7.67, 44.02], [-0.6, 7.68, 41.58], [3.36, 1.58, 40.46], [-0.6, 7.68, 37.26], [3.36, 1.58, 36.16], [3.35, 1.58, 33.73], [-0.59, 7.68, 32.59], [1.38, 1.97, 53.0], [0.72, 3.87, 51.89], [0.72, 3.87, 49.44], [1.38, 1.97, 48.33], [0.72, 3.87, 45.13], [1.37, 1.96, 44.02], [1.38, 1.96, 41.58], [0.72, 3.87, 40.46], [1.38, 1.96, 37.26], [0.71, 3.87, 36.15], [0.71, 3.85, 33.72], [1.39, 1.96, 32.59], [5.33, 6.54, 53.0], [0.06, 0.44, 51.89], [0.06, 0.44, 49.44], [5.33, 6.53, 48.33], [0.06, 0.44, 45.13], [5.33, 6.53, 44.02], [5.33, 6.53, 41.58], [0.06, 0.44, 40.46], [5.33, 6.53, 37.26], [0.06, 0.44, 36.14], [0.05, 0.44, 33.7], [5.32, 6.53, 32.59], [-1.26, 4.25, 53.0], [-1.92, 6.15, 51.89], [-1.92, 6.15, 49.44], [-1.26, 4.25, 48.33], [-1.92, 6.15, 45.13], [-1.26, 4.25, 44.02], [-1.26, 4.25, 41.58], [-1.92, 6.15, 40.46], [-1.26, 4.25, 37.26], [-1.92, 6.15, 36.14], [-1.93, 6.16, 33.7], [-1.27, 4.25, 32.59], [7.31, 0.82, 53.0], [6.65, 2.73, 51.89], [6.65, 2.73, 49.44], [7.31, 0.82, 48.33], [6.65, 2.73, 45.13], [7.31, 0.82, 44.02], [7.31, 0.82, 41.58], [6.65, 2.73, 40.46], [7.31, 0.82, 37.26], [6.65, 2.73, 36.15], [6.66, 2.72, 33.72], [7.31, 0.83, 32.58], [2.04, 5.39, 53.0], [1.38, 7.3, 51.89], [1.38, 7.3, 49.44], [2.03, 5.39, 48.33], [1.37, 7.29, 45.13], [2.03, 5.39, 44.02], [2.04, 5.39, 41.58], [1.38, 7.29, 40.46], [2.04, 5.39, 37.26], [1.38, 7.3, 36.15], [1.39, 7.3, 33.71], [2.03, 5.38, 32.61], [4.67, 3.11, 53.0], [4.02, 5.01, 51.89], [4.01, 5.01, 49.44], [4.67, 3.11, 48.33], [4.01, 5.01, 45.13], [4.67, 3.11, 44.02], [4.67, 3.11, 41.58], [4.02, 5.01, 40.46], [4.67, 3.11, 37.26], [4.01, 5.01, 36.16], [4.01, 5.02, 33.74], [4.67, 3.11, 32.64]], "largest_force_eV_per_A": 0.016}, "notes_on_the_results": {"warnings": ["The slab of InSb carries a field. The values are less sure for that.", "Alone, the slab of InSb has states deep in its gap, as a face that isn't fully reconstructed does. Its bare levels, the dipole and the work may therefore be far from a real surface's, and so may the line-up where the crystals hardly bond.", "Spin–orbit coupling may close or invert InSb's gap, so its edges may be out by a few tenths of an eV.", "The comparison with measurements had no search of the whole zone, and took every spin–orbit shift from r²SCAN, so it doesn't test how the edges of InSb are found here."], "why_null": "Values of bare_ionisation_energy_eV, bare_electron_affinity_eV, valence_offset_eV, conduction_offset_eV, alignment and other_endings that aren't known to be sound are left out."}, "run_times": ["structure search with the learned potential PET-MAD and D3 (132 atoms): 372 s on 16 vCPUs (AMD EPYC).", "r²SCAN+rVV10 potentials and edges of a bulk crystal in our DFT code, 2 runs (2 to 8 atoms): 5 s each on 16 vCPUs (AMD EPYC).", "HSE06 band edges of a bulk crystal in our DFT code, 2 runs (2 to 8 atoms): 5 to 6 s each on 16 vCPUs (AMD EPYC).", "r²SCAN+rVV10 relaxation of a slab in our DFT code, 5 runs (48 to 132 atoms): 34 to 365 s each on 16 vCPUs (AMD EPYC, Intel Xeon).", "r²SCAN+rVV10 single point of a slab in our DFT code, 2 runs (132 atoms): 162 to 215 s each on 60 vCPUs (Intel Xeon).", "r²SCAN+rVV10 single point of a slab in our DFT code, 3 runs (48 to 84 atoms): 63 to 68 s each on 16 vCPUs (AMD EPYC, Intel Xeon).", "HSE06 band edges of InSb, at listed points and over the zone, in our DFT code (2 atoms): 8 s on 16 vCPUs (AMD EPYC).", "HSE06 band edges of InSb over the zone, without and with spin–orbit coupling, each started from r²SCAN, in our DFT code (2 atoms): 74 s on 16 vCPUs (Intel Xeon).", "HSE06 band edges of GaS, at listed points and over the zone, in our DFT code (8 atoms): 11 s on 16 vCPUs (AMD EPYC)."]}